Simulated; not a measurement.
{"material": "Fm-3m PbSe(100) on R-3c AlF₃(01-12)", "family": "junctions of semiconductors and insulators", "design": {"substrate": "AlF3", "film": "PbSe", "fit": 1}, "method": "One abrupt interface between two stoichiometric slabs in vacuum, at 0 K, with the film strained to the substrate. Indices are on the axes of each space group's standard setting. Each crystal was relaxed beforehand in r²SCAN+rVV10 in VASP. The learned potential PET-MAD ranked its faces and endings, and with D3 chose the arrangement, and but for magnetic metals and some other magnets set the film's thinning and inner displacements and each slab's far face, which DFT holds as they are. r²SCAN+rVV10 in our DFT code (PAW, 480 eV, dipole correction) relaxed up to 6 Å on each side of the interface, and the same atoms of each slab alone, for up to three pairs of endings. The values are those of the pair with the highest work of separation less the cost of its two cuts, which is the potential's less what the bare slabs gain in DFT. Band edges are those of the unstrained bulk crystals in HSE06, plus any spin–orbit shift, lined up by the atoms' potentials in each slab's middle, and followed to the interface along any field there. The spin–orbit shifts of PbSe are HSE06's own, on that build. They're how far the whole zone's edges move, against the mean potential, when the coupling is turned on.", "check_against_measurements": {"summary": "The valence offsets were compared with published measurements on 103 pairs, whatever face was measured, and the conduction offsets on 40, many of them derived from measured gaps. They were 0.91 and 0.93 eV off (root mean square). Half of the valence offsets were within 0.38 eV, but 19 missed by over 1 eV, and the worst by 3.9 eV. Sorted afterwards, those with a face that is said to be made neutral by a partly filled plane, or with a warning of a field, did no better than predicting no change, and those with a gap of over 6 eV were about 1.2 eV off. The work and the dipole are unchecked. About a fifth of the library was added after this comparison: most of its magnets, ordered alloys and semimetals, every crystal of over 24 atoms, and those with Pr, Nd or a noble gas.", "properties": {"valence offset": {"bar": "missed, with a mean error in a change of 0.92 eV, against a bar of 0.35 and 1.76 for predicting no change", "least_change_taken_as_resolved": "0.95 eV"}, "conduction offset": {"bar": "missed, with a mean error in a change of 0.70 eV, against a bar of 0.35 and 1.42 for predicting no change", "least_change_taken_as_resolved": "0.95 eV"}}}, "known_limit": "Our DFT code often warns that a k-mesh, which is shifted off Γ, lacks the crystal's symmetry. For 107 bulk crystals with that warning, the HSE06 gaps were within 0.1 eV of VASP's. Its effect on the slabs is untested.", "warnings": ["Nothing tests how far the two crystals would react in time, or whether this interface could be grown. Other faces, endings or oxygen contents can give very different values."], "caution": "Some of these results are doubtful; see the notes after them.", "substrate": {"formula": "AlF3", "space_group": "R-3c", "lattice_lengths_A": [4.795, 4.795, 12.48], "face": "(01-12)", "cells_in_the_ending": 1, "outer_planes_before_relaxing": "F, F₂ at 1.4 Å, Al₂ at 1.7 Å, F₂ at 2.1 Å (the cut goes through a plane of F₂, and leaves it partly filled, with F)", "on_the_relaxed_bare_face": "each element's outermost atom lies at a depth of 0.0 Å for F and 1.6 Å for Al", "hse06_gap_eV": 10.75, "r2scan_rvv10_gap_without_spin_orbit_coupling_eV": 9.22, "spin_orbit_coupling_included": false, "bare_ionisation_energy_eV": 13.61, "bare_electron_affinity_eV": 2.87}, "film": {"formula": "PbSe", "space_group": "Fm-3m", "lattice_lengths_A": [6.145, 6.145, 6.145], "face": "(100)", "cells_in_the_ending": 1, "outer_planes_before_relaxing": "PbSe, PbSe at 3.1 Å", "on_the_relaxed_bare_face": "each element's outermost atom lies at a depth of 0.0 Å for Se and 0.1 Å for Pb", "note": "The lattice lengths are the unstrained crystal's, and the bare levels the strained film's.", "hse06_gap_eV": 0.15, "r2scan_rvv10_gap_without_spin_orbit_coupling_eV": 0.57, "spin_orbit_coupling_included": true, "bare_ionisation_energy_eV": 4.55, "bare_electron_affinity_eV": 4.39}, "fit": "5 cells of PbSe(100) on 4 of AlF₃(01-12), with [031] along [2-1-10], in 95.8 Å² and 272 atoms; the film is strained by +2.9% and −1.3% in the plane and +0.0% along its normal", "values": {"valence_offset_eV": 9.0, "conduction_offset_eV": -1.59, "work_of_separation_J_per_m2": 0.22, "shortest_distance_across_A": 2.84, "interface_dipole_eV": -0.06, "alignment": "straddling (type I), with the lower conduction edge in PbSe and the higher valence edge in PbSe"}, "standard_errors": {}, "definitions": {"valence_offset_eV": "The film's valence edge less the substrate's.", "conduction_offset_eV": "The film's conduction edge less the substrate's.", "work_of_separation_J_per_m2": "The energy to part the interface into two relaxed slabs, with the film still strained.", "shortest_distance_across_A": "The shortest distance between an atom of the substrate and one of the film.", "interface_dipole_eV": "How far joining raises the film's levels against the substrate's, from where a common vacuum level puts them."}, "search": ["the learned potential PET-MAD, with D3's dispersion, relaxed 32 placings, and has a work of separation of 0.42 J/m² for this one", "AlF₃ ends, before relaxing and in one cell of its face, in F, F₂ at 1.4 Å, Al₂ at 1.7 Å, F₂ at 2.1 Å (the cut goes through a plane of F₂, and leaves it partly filled, with F)", "PbSe ends, before relaxing and in one cell of its face, in PbSe, PbSe at 3.1 Å"], "other_endings": [], "bonding": "shortest distance across 2.84 Å (Pb–F, the film's atom first); contacts within 1.17 times their covalent radii and 0.7 Å of both atoms' shortest: none", "structure": {"cell_A": [[9.59, 0.0, 0.0], [0.0, 9.994, 0.0], [0.0, 0.0, 60.48]], "symbols": "F F F Al Al F F F F F F Al Al F F F F F F Al Al F F F F F F Al Al F F F F F F Al Al F F F F F F Al Al F F F F F F Al Al F F F F F F Al Al F F F F F F Al Al F F F F F F Al Al F F F F F F Al Al F F F F F F Al Al F F F F F F Al Al F F F F F F Al Al F F F F F F Al Al F F F F F F Al Al F F F F F F Al Al F F F F F F Al Al F F F F F F Al Al F F F F F F Al Al F F F F F F Al Al F F F F F F Al Al F F F F F F Al Al F F F F F F Al Al F F F Pb Se Pb Se Pb Se Pb Se Pb Se Pb Se Pb Se Pb Se Pb Se Pb Se Pb Se Pb Se Pb Se Pb Se Pb Se Pb Se Pb Se Pb Se Pb Se Pb Se Pb Se Pb Se Pb Se Pb Se Pb Se Pb Se Pb Se Pb Se Pb Se Pb Se Pb Se Pb Se Pb Se Pb Se Pb Se Pb Se Pb Se Pb Se Pb Se Pb Se", "substrate_atoms": 192, "positions_from_the_learned_potential_A": [[4.31, 1.12, 7.83], [1.52, 2.05, 9.21], [1.11, 4.5, 9.15], [4.83, 0.99, 9.41], [2.39, 3.46, 9.76], [3.43, 4.88, 9.87], [3.85, 2.48, 9.92], [1.85, 3.39, 11.4], [0.47, 0.88, 11.26], [3.83, 4.3, 12.7], [3.35, 1.81, 12.7], [2.4, 3.29, 13.1], [4.8, 0.79, 13.02], [0.96, 2.27, 13.42], [1.44, 4.77, 13.42], [4.31, 0.69, 14.8], [2.88, 3.19, 14.8], [1.44, 1.61, 16.18], [0.96, 4.11, 16.18], [4.8, 0.59, 16.53], [2.4, 3.09, 16.53], [3.35, 4.57, 16.88], [3.84, 2.07, 16.88], [1.91, 2.99, 18.26], [0.48, 0.49, 18.26], [3.84, 3.91, 19.63], [3.35, 1.41, 19.63], [2.4, 2.89, 19.98], [4.8, 0.4, 19.98], [0.96, 1.88, 20.33], [1.44, 4.38, 20.33], [4.31, 0.3, 21.71], [2.88, 2.8, 21.71], [1.47, 1.21, 23.1], [0.97, 3.69, 23.12], [4.81, 0.19, 23.38], [2.42, 2.69, 23.45], [3.39, 4.17, 23.84], [3.86, 1.66, 23.83], [1.96, 2.6, 25.27], [0.58, 0.11, 25.11], [3.79, 3.61, 26.75], [3.38, 1.01, 26.63], [2.36, 2.49, 27.05], [0.03, 9.98, 26.73], [0.89, 1.4, 27.31], [1.31, 3.97, 27.37], [2.74, 2.33, 28.7], [4.31, 6.12, 7.83], [1.52, 7.04, 9.21], [1.11, 9.5, 9.15], [4.83, 5.98, 9.41], [2.39, 8.46, 9.76], [3.43, 9.88, 9.87], [3.85, 7.48, 9.92], [1.85, 8.39, 11.4], [0.47, 5.88, 11.26], [3.83, 9.3, 12.7], [3.35, 6.81, 12.7], [2.4, 8.29, 13.1], [4.8, 5.79, 13.02], [0.96, 7.27, 13.42], [1.44, 9.77, 13.42], [4.31, 5.69, 14.8], [2.88, 8.19, 14.8], [1.44, 6.61, 16.18], [0.96, 9.11, 16.18], [4.8, 5.59, 16.53], [2.4, 8.09, 16.53], [3.35, 9.57, 16.88], [3.84, 7.07, 16.88], [1.91, 7.99, 18.26], [0.48, 5.49, 18.26], [3.84, 8.91, 19.63], [3.35, 6.41, 19.63], [2.4, 7.89, 19.98], [4.8, 5.39, 19.98], [0.96, 6.87, 20.33], [1.44, 9.37, 20.33], [4.31, 5.29, 21.71], [2.88, 7.79, 21.71], [1.47, 6.21, 23.11], [0.97, 8.69, 23.12], [4.82, 5.19, 23.38], [2.42, 7.69, 23.45], [3.39, 9.17, 23.84], [3.86, 6.66, 23.83], [1.94, 7.61, 25.26], [0.58, 5.1, 25.11], [3.79, 8.6, 26.7], [3.38, 6.0, 26.53], [2.37, 7.47, 27.04], [0.03, 4.99, 26.73], [0.89, 6.41, 27.31], [1.3, 8.94, 27.4], [2.9, 7.23, 28.64], [9.11, 1.12, 7.83], [6.31, 2.05, 9.21], [5.9, 4.5, 9.15], [0.03, 0.99, 9.41], [7.19, 3.46, 9.76], [8.22, 4.88, 9.87], [8.65, 2.48, 9.92], [6.65, 3.39, 11.4], [5.26, 0.88, 11.26], [8.63, 4.3, 12.7], [8.15, 1.81, 12.7], [7.2, 3.29, 13.1], [0.01, 0.79, 13.02], [5.75, 2.27, 13.42], [6.24, 4.77, 13.42], [9.11, 0.69, 14.8], [7.68, 3.19, 14.8], [6.24, 1.61, 16.18], [5.75, 4.11, 16.18], [9.59, 0.59, 16.53], [7.19, 3.09, 16.53], [8.15, 4.57, 16.88], [8.63, 2.07, 16.88], [6.71, 2.99, 18.26], [5.28, 0.49, 18.26], [8.63, 3.91, 19.63], [8.15, 1.41, 19.63], [7.19, 2.89, 19.98], [9.59, 0.4, 19.98], [5.75, 1.88, 20.33], [6.24, 4.38, 20.33], [9.11, 0.3, 21.71], [7.68, 2.8, 21.71], [6.27, 1.2, 23.1], [5.76, 3.68, 23.12], [0.02, 0.19, 23.38], [7.22, 2.68, 23.46], [8.18, 4.16, 23.84], [8.66, 1.66, 23.83], [6.75, 2.55, 25.27], [5.38, 0.1, 25.12], [8.61, 3.56, 26.61], [8.15, 0.96, 26.75], [7.17, 2.51, 27.06], [4.84, 0.02, 26.74], [5.71, 1.42, 27.37], [6.12, 4.0, 27.34], [7.62, 2.57, 28.7], [9.11, 6.12, 7.83], [6.31, 7.04, 9.21], [5.9, 9.5, 9.15], [0.03, 5.98, 9.41], [7.19, 8.46, 9.76], [8.22, 9.88, 9.87], [8.65, 7.48, 9.92], [6.65, 8.39, 11.4], [5.26, 5.88, 11.26], [8.63, 9.3, 12.7], [8.15, 6.81, 12.7], [7.2, 8.29, 13.1], [0.01, 5.79, 13.02], [5.75, 7.27, 13.42], [6.24, 9.77, 13.42], [9.11, 5.69, 14.8], [7.68, 8.19, 14.8], [6.24, 6.61, 16.18], [5.75, 9.11, 16.18], [9.59, 5.59, 16.53], [7.19, 8.09, 16.53], [8.15, 9.57, 16.88], [8.63, 7.07, 16.88], [6.71, 7.99, 18.26], [5.28, 5.49, 18.26], [8.63, 8.91, 19.63], [8.15, 6.41, 19.63], [7.19, 7.89, 19.98], [9.59, 5.39, 19.98], [5.75, 6.87, 20.33], [6.24, 9.37, 20.33], [9.11, 5.29, 21.71], [7.68, 7.79, 21.71], [6.27, 6.2, 23.1], [5.77, 8.69, 23.12], [0.02, 5.19, 23.39], [7.22, 7.68, 23.45], [8.18, 9.17, 23.83], [8.66, 6.66, 23.83], [6.72, 7.56, 25.25], [5.38, 5.08, 25.11], [8.61, 8.56, 26.52], [8.14, 5.95, 26.65], [7.19, 7.5, 27.03], [4.83, 5.03, 26.73], [5.71, 6.43, 27.35], [6.13, 8.97, 27.35], [7.79, 7.51, 28.62], [0.5, 4.87, 52.63], [1.47, 1.88, 52.65], [1.47, 1.87, 49.76], [0.51, 4.87, 49.75], [0.51, 4.86, 46.56], [1.46, 1.86, 46.56], [1.46, 1.86, 43.48], [0.51, 4.86, 43.48], [0.51, 4.86, 40.41], [1.46, 1.86, 40.41], [1.46, 1.86, 37.34], [0.51, 4.86, 37.34], [0.51, 4.86, 34.08], [1.48, 1.86, 34.17], [1.56, 2.0, 31.17], [0.53, 4.8, 31.15], [2.42, 8.87, 52.63], [3.39, 5.87, 52.65], [3.39, 5.87, 49.76], [2.43, 8.87, 49.75], [2.42, 8.86, 46.56], [3.38, 5.86, 46.56], [3.38, 5.86, 43.48], [2.42, 8.86, 43.48], [2.42, 8.86, 40.41], [3.38, 5.86, 40.41], [3.38, 5.86, 37.34], [2.42, 8.86, 37.34], [2.39, 8.89, 34.16], [3.37, 5.84, 34.18], [3.3, 6.14, 31.2], [2.39, 8.88, 31.32], [6.26, 6.87, 52.63], [7.23, 3.88, 52.65], [7.22, 3.87, 49.76], [6.26, 6.87, 49.75], [6.26, 6.86, 46.56], [7.22, 3.86, 46.56], [7.22, 3.86, 43.48], [6.26, 6.86, 43.48], [6.26, 6.86, 40.41], [7.22, 3.86, 40.41], [7.22, 3.86, 37.34], [6.26, 6.86, 37.34], [6.25, 6.81, 34.14], [7.25, 3.81, 34.19], [7.24, 3.83, 31.21], [6.24, 6.72, 31.3], [8.18, 0.87, 52.63], [9.14, 7.87, 52.65], [9.14, 7.86, 49.76], [8.18, 0.87, 49.75], [8.18, 0.86, 46.56], [9.14, 7.86, 46.56], [9.14, 7.86, 43.48], [8.18, 0.86, 43.48], [8.18, 0.86, 40.41], [9.14, 7.86, 40.41], [9.14, 7.86, 37.34], [8.18, 0.86, 37.34], [8.22, 0.83, 34.12], [9.13, 7.81, 34.17], [9.0, 7.9, 31.19], [8.22, 0.75, 31.27], [4.34, 2.87, 52.63], [5.31, 9.87, 52.65], [5.3, 9.86, 49.76], [4.34, 2.87, 49.75], [4.34, 2.86, 46.56], [5.3, 9.86, 46.56], [5.3, 9.86, 43.48], [4.34, 2.86, 43.48], [4.34, 2.86, 40.41], [5.3, 9.86, 40.41], [5.3, 9.86, 37.34], [4.34, 2.86, 37.34], [4.36, 2.89, 34.16], [5.31, 9.81, 34.22], [5.3, 9.96, 31.35], [4.42, 2.77, 31.32]], "relaxed_positions_A": [[4.31, 1.12, 7.83], [1.52, 2.05, 9.21], [1.11, 4.5, 9.15], [4.83, 0.99, 9.41], [2.39, 3.46, 9.76], [3.43, 4.88, 9.87], [3.85, 2.48, 9.92], [1.85, 3.39, 11.4], [0.47, 0.88, 11.26], [3.83, 4.3, 12.7], [3.35, 1.81, 12.7], [2.4, 3.29, 13.1], [4.8, 0.79, 13.02], [0.96, 2.27, 13.42], [1.44, 4.77, 13.42], [4.31, 0.69, 14.8], [2.88, 3.19, 14.8], [1.44, 1.61, 16.18], [0.96, 4.11, 16.18], [4.8, 0.59, 16.53], [2.4, 3.09, 16.53], [3.35, 4.57, 16.88], [3.84, 2.07, 16.88], [1.91, 2.99, 18.26], [0.48, 0.49, 18.26], [3.84, 3.91, 19.63], [3.35, 1.41, 19.63], [2.4, 2.89, 19.98], [4.8, 0.4, 19.98], [0.96, 1.88, 20.33], [1.44, 4.38, 20.33], [4.31, 0.3, 21.71], [2.88, 2.8, 21.71], [1.46, 1.22, 23.09], [0.97, 3.71, 23.09], [4.81, 0.19, 23.41], [2.41, 2.69, 23.48], [3.38, 4.18, 23.81], [3.86, 1.67, 23.81], [1.96, 2.61, 25.24], [0.56, 0.11, 25.12], [3.78, 3.63, 26.7], [3.4, 1.04, 26.56], [2.38, 2.5, 27.06], [0.02, 9.99, 26.77], [0.92, 1.41, 27.26], [1.32, 3.97, 27.32], [2.8, 2.3, 28.66], [4.31, 6.12, 7.83], [1.52, 7.04, 9.21], [1.11, 9.5, 9.15], [4.83, 5.98, 9.41], [2.39, 8.46, 9.76], [3.43, 9.88, 9.87], [3.85, 7.48, 9.92], [1.85, 8.39, 11.4], [0.47, 5.88, 11.26], [3.83, 9.3, 12.7], [3.35, 6.81, 12.7], [2.4, 8.29, 13.1], [4.8, 5.79, 13.02], [0.96, 7.27, 13.42], [1.44, 9.77, 13.42], [4.31, 5.69, 14.8], [2.88, 8.19, 14.8], [1.44, 6.61, 16.18], [0.96, 9.11, 16.18], [4.8, 5.59, 16.53], [2.4, 8.09, 16.53], [3.35, 9.57, 16.88], [3.84, 7.07, 16.88], [1.91, 7.99, 18.26], [0.48, 5.49, 18.26], [3.84, 8.91, 19.63], [3.35, 6.41, 19.63], [2.4, 7.89, 19.98], [4.8, 5.39, 19.98], [0.96, 6.87, 20.33], [1.44, 9.37, 20.33], [4.31, 5.29, 21.71], [2.88, 7.79, 21.71], [1.45, 6.22, 23.1], [0.97, 8.7, 23.09], [4.81, 5.2, 23.41], [2.41, 7.69, 23.48], [3.37, 9.18, 23.8], [3.86, 6.68, 23.8], [1.95, 7.62, 25.24], [0.55, 5.1, 25.12], [3.78, 8.63, 26.67], [3.39, 6.03, 26.45], [2.39, 7.48, 27.06], [0.02, 5.01, 26.78], [0.91, 6.43, 27.27], [1.3, 8.94, 27.38], [2.96, 7.19, 28.6], [9.11, 1.12, 7.83], [6.31, 2.05, 9.21], [5.9, 4.5, 9.15], [0.03, 0.99, 9.41], [7.19, 3.46, 9.76], [8.22, 4.88, 9.87], [8.65, 2.48, 9.92], [6.65, 3.39, 11.4], [5.26, 0.88, 11.26], [8.63, 4.3, 12.7], [8.15, 1.81, 12.7], [7.2, 3.29, 13.1], [0.01, 0.79, 13.02], [5.75, 2.27, 13.42], [6.24, 4.77, 13.42], [9.11, 0.69, 14.8], [7.68, 3.19, 14.8], [6.24, 1.61, 16.18], [5.75, 4.11, 16.18], [9.59, 0.59, 16.53], [7.19, 3.09, 16.53], [8.15, 4.57, 16.88], [8.63, 2.07, 16.88], [6.71, 2.99, 18.26], [5.28, 0.49, 18.26], [8.63, 3.91, 19.63], [8.15, 1.41, 19.63], [7.19, 2.89, 19.98], [9.59, 0.4, 19.98], [5.75, 1.88, 20.33], [6.24, 4.38, 20.33], [9.11, 0.3, 21.71], [7.68, 2.8, 21.71], [6.26, 1.21, 23.08], [5.77, 3.7, 23.09], [0.01, 0.2, 23.41], [7.2, 2.69, 23.48], [8.16, 4.18, 23.81], [8.65, 1.67, 23.81], [6.75, 2.56, 25.23], [5.36, 0.1, 25.12], [8.6, 3.58, 26.54], [8.15, 0.99, 26.69], [7.19, 2.52, 27.07], [4.83, 0.04, 26.77], [5.73, 1.43, 27.34], [6.12, 4.0, 27.29], [7.69, 2.59, 28.66], [9.11, 6.12, 7.83], [6.31, 7.04, 9.21], [5.9, 9.5, 9.15], [0.03, 5.98, 9.41], [7.19, 8.46, 9.76], [8.22, 9.88, 9.87], [8.65, 7.48, 9.92], [6.65, 8.39, 11.4], [5.26, 5.88, 11.26], [8.63, 9.3, 12.7], [8.15, 6.81, 12.7], [7.2, 8.29, 13.1], [0.01, 5.79, 13.02], [5.75, 7.27, 13.42], [6.24, 9.77, 13.42], [9.11, 5.69, 14.8], [7.68, 8.19, 14.8], [6.24, 6.61, 16.18], [5.75, 9.11, 16.18], [9.59, 5.59, 16.53], [7.19, 8.09, 16.53], [8.15, 9.57, 16.88], [8.63, 7.07, 16.88], [6.71, 7.99, 18.26], [5.28, 5.49, 18.26], [8.63, 8.91, 19.63], [8.15, 6.41, 19.63], [7.19, 7.89, 19.98], [9.59, 5.39, 19.98], [5.75, 6.87, 20.33], [6.24, 9.37, 20.33], [9.11, 5.29, 21.71], [7.68, 7.79, 21.71], [6.26, 6.21, 23.07], [5.77, 8.7, 23.08], [0.01, 5.19, 23.42], [7.2, 7.69, 23.48], [8.16, 9.18, 23.8], [8.64, 6.67, 23.8], [6.72, 7.58, 25.23], [5.37, 5.09, 25.11], [8.59, 8.59, 26.48], [8.15, 5.98, 26.62], [7.2, 7.51, 27.04], [4.82, 5.05, 26.75], [5.72, 6.45, 27.33], [6.12, 8.97, 27.32], [7.84, 7.53, 28.59], [0.53, 4.83, 52.56], [1.5, 1.84, 52.58], [1.49, 1.83, 49.69], [0.53, 4.83, 49.69], [0.53, 4.82, 46.49], [1.49, 1.82, 46.49], [1.49, 1.82, 43.41], [0.53, 4.82, 43.41], [0.53, 4.82, 40.34], [1.49, 1.82, 40.34], [1.49, 1.82, 37.27], [0.53, 4.82, 37.27], [0.52, 4.85, 34.09], [1.5, 1.84, 34.13], [1.56, 1.95, 31.19], [0.54, 4.76, 31.02], [2.45, 8.83, 52.56], [3.41, 5.84, 52.58], [3.41, 5.83, 49.69], [2.45, 8.83, 49.69], [2.45, 8.82, 46.49], [3.41, 5.82, 46.49], [3.41, 5.82, 43.41], [2.45, 8.82, 43.41], [2.45, 8.82, 40.34], [3.41, 5.82, 40.34], [3.41, 5.82, 37.27], [2.45, 8.82, 37.27], [2.42, 8.88, 34.12], [3.38, 5.82, 34.13], [3.34, 6.06, 31.22], [2.43, 8.84, 31.22], [6.28, 6.83, 52.56], [7.25, 3.84, 52.58], [7.25, 3.83, 49.69], [6.29, 6.83, 49.69], [6.28, 6.82, 46.49], [7.24, 3.82, 46.49], [7.24, 3.82, 43.41], [6.28, 6.82, 43.41], [6.28, 6.82, 40.34], [7.24, 3.82, 40.34], [7.24, 3.82, 37.27], [6.28, 6.82, 37.27], [6.26, 6.82, 34.12], [7.27, 3.78, 34.16], [7.25, 3.87, 31.24], [6.25, 6.71, 31.21], [8.2, 0.84, 52.56], [9.17, 7.84, 52.58], [9.16, 7.83, 49.69], [8.21, 0.83, 49.69], [8.2, 0.82, 46.49], [9.16, 7.82, 46.49], [9.16, 7.82, 43.41], [8.2, 0.82, 43.41], [8.2, 0.82, 40.34], [9.16, 7.82, 40.34], [9.16, 7.82, 37.27], [8.2, 0.82, 37.27], [8.23, 0.83, 34.1], [9.16, 7.78, 34.14], [9.08, 7.87, 31.22], [8.24, 0.7, 31.15], [4.36, 2.83, 52.56], [5.33, 9.83, 52.58], [5.33, 9.83, 49.69], [4.37, 2.83, 49.69], [4.37, 2.82, 46.49], [5.33, 9.82, 46.49], [5.33, 9.82, 43.41], [4.37, 2.82, 43.41], [4.37, 2.82, 40.34], [5.33, 9.82, 40.34], [5.33, 9.82, 37.27], [4.37, 2.82, 37.27], [4.38, 2.88, 34.12], [5.34, 9.8, 34.12], [5.33, 9.95, 31.25], [4.44, 2.77, 31.22]], "largest_force_eV_per_A": 0.164}, "notes_on_the_results": {"warnings": ["AlF₃'s bare levels, and so the dipole, are those of its partly filled plane, and may be far from a real surface's. So may the line-up, where the crystals hardly bond.", "Spin–orbit coupling may close or invert PbSe's gap, so its edges may be out by a few tenths of an eV.", "The comparison with measurements had no search of the whole zone, and took every spin–orbit shift from r²SCAN, so it doesn't test how the edges of PbSe are found here."]}, "run_times": ["structure search with the learned potential PET-MAD and D3 (272 atoms): 1,533 s on 16 vCPUs (AMD EPYC).", "r²SCAN+rVV10 potentials and edges of a bulk crystal in our DFT code, 2 runs (2 to 8 atoms): 4 to 9 s each on 16 vCPUs (AMD EPYC).", "HSE06 band edges of a bulk crystal in our DFT code, 2 runs (2 to 8 atoms): 6 to 10 s each on 16 vCPUs (AMD EPYC, Intel Xeon).", "r²SCAN+rVV10 relaxation of a slab in our DFT code, 3 runs (80 to 272 atoms): 84 to 3,476 s each on 16 vCPUs (AMD EPYC, Intel Xeon).", "r²SCAN+rVV10 single point of a slab in our DFT code, 3 runs (80 to 272 atoms): 43 to 475 s each on 16 vCPUs (AMD EPYC).", "HSE06 band edges of AlF₃, at listed points and over the zone, in our DFT code (8 atoms): 11 s on 16 vCPUs (AMD EPYC).", "HSE06 band edges of PbSe, at listed points and over the zone, in our DFT code (2 atoms): 9 s on 16 vCPUs (Intel Xeon).", "HSE06 band edges of PbSe over the zone, without and with spin–orbit coupling, each started from r²SCAN, in our DFT code (2 atoms): 41 s on 16 vCPUs (Intel Xeon)."]}